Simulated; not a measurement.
{"formula": "Ac3Tc2O10", "space_group": "C2/m", "property": "altermagnetism and spin splitting", "method": {"name": "r²SCAN", "program": "dft", "known_error": "Its classing of a given order agreed with a second analysis for all 137 antiferromagnets in our tests, so it is as sure as the calculated order and structure."}, "notes": ["The values leave out spin–orbit coupling.", "The remaining notes are on the crystal's structure and ground state.", "r²SCAN can choose the wrong magnetic order, or give one to a crystal that really has none."], "caution": "The crystal's structure or ground state is in some doubt; see the notes after the results.", "structure": {"cell": {"a": 8.054, "b": 8.027, "c": 7.269, "beta": 115.65}, "sites": [["Ac", "2a", 0, 0, 0], ["Ac", "4h", 0, 0.258, 0.5], ["Tc", "4i", 0.3638, 0, 0.8282], ["O", "4i", 0.1001, 0, 0.7229], ["O", "4i", 0.318, 0, 0.5282], ["O", "4i", 0.3592, 0, 0.0937], ["O", "8j", 0.1298, 0.2721, 0.2086]], "relaxed_in": "r²SCAN", "starting_structure": "a guess, made by putting other elements into another crystal's structure, and relaxing or resizing it with learned potentials"}, "values": {"is_altermagnet": false, "largest_spin_moment_within_a_sphere_μB": 0.21}, "ground_state": {"method": "r²SCAN", "program": "dft", "energy_above_hull_meV_per_atom": 0, "magnetic_order": "antiferromagnetic"}, "notes_on_the_results": {"notes": ["In the calculated order, spins are parallel out to 2.51 Å, and opposed in half of the Tc–Tc pairs at 5.45 Å and in half at 5.69 Å. The real crystal's pattern can be another.", "It isn't an altermagnet, since a translation takes one spin's atoms to the other's, which makes the two spins' bands the same at every k-point. None of the orders that were searched is one.", "The remaining notes are on the crystal's structure and ground state.", "In r²SCAN, a gap as narrow as this crystal's is often half the real one, or less."]}}